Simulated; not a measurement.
{"material": "F-43m CdSe(110) on Cmc2₁ K₂Se₃(100)", "family": "junctions of semiconductors and insulators", "design": {"substrate": "K2Se3", "film": "CdSe F-43m", "fit": 1}, "method": "One abrupt interface between two stoichiometric slabs in vacuum, at 0 K, with the film strained to the substrate. Indices are on the axes of each space group's standard setting. Each crystal was relaxed beforehand in r²SCAN+rVV10 in VASP. The learned potential PET-MAD ranked its faces and endings, and with D3 chose the arrangement, and but for magnetic metals and some other magnets set the film's thinning and inner displacements and each slab's far face, which DFT holds as they are. r²SCAN+rVV10 in our DFT code (PAW, 480 eV, dipole correction) relaxed up to 6 Å on each side of the interface, and the same atoms of each slab alone, for up to three pairs of endings. The values are those of the pair with the highest work of separation less the cost of its two cuts, which is the potential's less what the bare slabs gain in DFT. Band edges are those of the unstrained bulk crystals in HSE06, plus any spin–orbit shift from r²SCAN in VASP, lined up by the atoms' potentials in each slab's middle, and followed to the interface along any field there.", "check_against_measurements": {"summary": "The valence offsets were compared with published measurements on 103 pairs, whatever face was measured, and the conduction offsets on 40, many of them derived from measured gaps. They were 0.91 and 0.93 eV off (root mean square). Half of the valence offsets were within 0.38 eV, but 19 missed by over 1 eV, and the worst by 3.9 eV. Sorted afterwards, those with a face that is said to be made neutral by a partly filled plane, or with a warning of a field, did no better than predicting no change, and those with a gap of over 6 eV were about 1.2 eV off. The work and the dipole are unchecked. About a fifth of the library was added after this comparison: most of its magnets, ordered alloys and semimetals, every crystal of over 24 atoms, and those with Pr, Nd or a noble gas.", "properties": {"valence offset": {"bar": "missed, with a mean error in a change of 0.92 eV, against a bar of 0.35 and 1.76 for predicting no change", "least_change_taken_as_resolved": "0.95 eV"}, "conduction offset": {"bar": "missed, with a mean error in a change of 0.70 eV, against a bar of 0.35 and 1.42 for predicting no change", "least_change_taken_as_resolved": "0.95 eV"}}}, "known_limit": "Our DFT code often warns that a k-mesh, which is shifted off Γ, lacks the crystal's symmetry. For 107 bulk crystals with that warning, the HSE06 gaps were within 0.1 eV of VASP's. Its effect on the slabs is untested.", "warnings": ["Nothing tests how far the two crystals would react in time, or whether this interface could be grown. Other faces, endings or oxygen contents can give very different values."], "caution": "Some of these results are doubtful; see the notes after them.", "substrate": {"formula": "K2Se3", "space_group": "Cmc2_1", "lattice_lengths_A": [7.626, 10.361, 7.578], "face": "(100)", "cells_in_the_ending": 1, "outer_planes_before_relaxing": "Se₂, K₄Se₂ at 1.9 Å (the cut goes through a plane of Se₄, and leaves it partly filled, with Se₂)", "on_the_relaxed_bare_face": "each element's outermost atom lies at a depth of 0.0 Å for Se and 1.6 Å for K", "hse06_gap_eV": 1.48, "r2scan_rvv10_gap_without_spin_orbit_coupling_eV": 0.92, "spin_orbit_coupling_included": true, "bare_ionisation_energy_eV": 5.68, "bare_electron_affinity_eV": 4.19}, "film": {"formula": "CdSe", "space_group": "F-43m", "lattice_lengths_A": [6.111, 6.111, 6.111], "face": "(110)", "cells_in_the_ending": 1, "outer_planes_before_relaxing": "CdSe, CdSe at 2.2 Å", "on_the_relaxed_bare_face": "each element's outermost atom lies at a depth of 0.0 Å for Se and 0.7 Å for Cd", "note": "The lattice lengths are the unstrained crystal's, and the bare levels the strained film's.", "hse06_gap_eV": 1.39, "r2scan_rvv10_gap_without_spin_orbit_coupling_eV": 1.01, "spin_orbit_coupling_included": true, "bare_ionisation_energy_eV": 6.16, "bare_electron_affinity_eV": 4.77}, "fit": "3 cells of CdSe(110) on 1 of K₂Se₃(100), with [1-1-2] along [001], in 78.5 Å² and 126 atoms; the film is strained by +1.3% and −2.1% in the plane and +0.4% along its normal", "values": {"valence_offset_eV": 0.1, "conduction_offset_eV": 0.01, "work_of_separation_J_per_m2": 0.55, "shortest_distance_across_A": 2.69, "interface_dipole_eV": 0.58, "alignment": "between types I and II, as the two conduction edges are nearly level"}, "standard_errors": {}, "definitions": {"valence_offset_eV": "The film's valence edge less the substrate's.", "conduction_offset_eV": "The film's conduction edge less the substrate's.", "work_of_separation_J_per_m2": "The energy to part the interface into two relaxed slabs, with the film still strained.", "shortest_distance_across_A": "The shortest distance between an atom of the substrate and one of the film.", "interface_dipole_eV": "How far joining raises the film's levels against the substrate's, from where a common vacuum level puts them."}, "search": ["the learned potential PET-MAD, with D3's dispersion, relaxed 32 placings, and has a work of separation of 0.58 J/m² for this one", "K₂Se₃ ends, before relaxing and in one cell of its face, in Se₂, K₄Se₂ at 1.9 Å (the cut goes through a plane of Se₄, and leaves it partly filled, with Se₂)", "CdSe ends, before relaxing and in one cell of its face, in CdSe, CdSe at 2.2 Å"], "other_endings": [], "bonding": "shortest distance across 2.69 Å (Cd–Se, the film's atom first); contacts within 1.17 times their covalent radii and 0.7 Å of both atoms' shortest: Cd–Se 2.5 per nm² at 2.69–2.70 Å, Se–K 3.8 per nm² at 3.31–3.36 Å", "structure": {"cell_A": [[7.578, 0.0, 0.0], [0.0, 10.361, 0.0], [0.0, 0.0, 60.48]], "symbols": "Se Se K K K K Se Se Se Se Se Se K K K K Se Se Se Se Se Se K K K K Se Se Se Se Se Se K K K K Se Se Se Se Se Se K K K K Se Se Se Se Se Se K K K K Se Se Se Se Cd Se Cd Se Cd Se Cd Se Cd Se Cd Se Cd Se Cd Se Cd Se Cd Se Cd Se Cd Se Cd Se Cd Se Cd Se Cd Se Cd Se Cd Se Cd Se Cd Se Cd Se Cd Se Cd Se Cd Se Cd Se Cd Se Cd Se Cd Se Cd Se Cd Se Cd Se Cd Se Cd Se", "substrate_atoms": 60, "positions_from_the_learned_potential_A": [[6.71, 8.29, 7.22], [2.92, 2.08, 7.22], [3.89, 4.42, 9.22], [0.11, 5.94, 9.23], [5.7, 0.88, 8.79], [1.9, 9.48, 8.8], [1.43, 2.34, 9.01], [5.22, 8.02, 9.02], [2.67, 1.67, 10.94], [6.48, 8.69, 10.94], [6.47, 3.44, 10.97], [2.68, 6.92, 10.98], [3.81, 9.5, 12.85], [0.02, 0.86, 12.85], [5.47, 6.21, 12.85], [1.68, 4.15, 12.85], [1.25, 7.36, 12.85], [5.04, 3.0, 12.85], [2.66, 6.83, 14.72], [6.44, 3.53, 14.72], [6.44, 8.71, 14.8], [2.66, 1.65, 14.8], [3.81, 4.32, 16.67], [0.02, 6.04, 16.67], [5.47, 1.03, 16.67], [1.68, 9.33, 16.67], [1.25, 2.18, 16.67], [5.04, 8.18, 16.67], [2.66, 1.65, 18.53], [6.44, 8.71, 18.53], [6.44, 3.53, 18.61], [2.66, 6.83, 18.61], [3.81, 9.5, 20.48], [0.02, 0.86, 20.48], [5.47, 6.21, 20.48], [1.68, 4.15, 20.48], [1.25, 7.36, 20.48], [5.04, 3.0, 20.48], [2.66, 6.83, 22.35], [6.44, 3.53, 22.35], [6.44, 8.71, 22.43], [2.66, 1.65, 22.43], [3.81, 4.32, 24.29], [0.02, 6.04, 24.29], [5.47, 1.03, 24.29], [1.68, 9.33, 24.29], [1.25, 2.18, 24.29], [5.04, 8.18, 24.29], [2.64, 1.68, 26.19], [6.47, 8.65, 26.18], [6.47, 3.51, 26.17], [2.68, 6.85, 26.2], [3.95, 9.73, 28.05], [0.09, 0.67, 28.13], [5.77, 6.11, 28.33], [1.86, 4.24, 28.19], [1.45, 7.46, 28.14], [5.09, 2.86, 28.0], [3.1, 7.3, 29.83], [6.64, 3.22, 29.77], [4.62, 2.02, 52.52], [2.36, 3.01, 53.26], [1.23, 2.25, 51.03], [1.24, 9.98, 50.85], [4.99, 2.25, 48.69], [2.47, 3.06, 48.78], [1.24, 2.26, 46.58], [1.25, 9.99, 46.58], [5.03, 2.26, 44.41], [2.52, 3.08, 44.41], [1.24, 2.26, 42.25], [1.25, 9.99, 42.25], [5.03, 2.26, 40.08], [2.52, 3.08, 40.08], [1.24, 2.26, 37.91], [1.25, 9.99, 37.91], [4.99, 2.18, 35.82], [2.5, 3.08, 35.73], [1.31, 2.32, 33.46], [1.34, 10.04, 33.65], [4.97, 2.3, 31.66], [2.47, 3.01, 31.21], [2.09, 5.47, 52.52], [7.41, 6.47, 53.26], [6.28, 5.7, 51.03], [6.29, 3.07, 50.85], [2.46, 5.7, 48.69], [7.52, 6.52, 48.78], [6.29, 5.72, 46.58], [6.3, 3.08, 46.58], [2.51, 5.72, 44.41], [7.57, 6.54, 44.41], [6.29, 5.72, 42.25], [6.3, 3.08, 42.25], [2.51, 5.72, 40.08], [7.57, 6.54, 40.08], [6.29, 5.72, 37.91], [6.3, 3.08, 37.91], [2.44, 5.72, 35.8], [7.51, 6.55, 35.73], [6.18, 5.67, 33.59], [6.35, 3.06, 33.75], [2.14, 5.59, 31.66], [7.25, 6.46, 31.34], [7.14, 8.92, 52.52], [4.89, 9.92, 53.26], [3.76, 9.16, 51.03], [3.76, 6.53, 50.85], [7.51, 9.16, 48.69], [5.0, 9.97, 48.78], [3.77, 9.17, 46.58], [3.78, 6.54, 46.58], [7.56, 9.17, 44.41], [5.04, 9.99, 44.41], [3.77, 9.17, 42.25], [3.78, 6.54, 42.25], [7.56, 9.17, 40.08], [5.04, 9.99, 40.08], [3.77, 9.17, 37.91], [3.78, 6.54, 37.91], [7.54, 9.19, 35.78], [5.0, 9.92, 35.67], [3.83, 9.14, 33.34], [3.67, 6.52, 33.61], [7.28, 8.92, 32.03], [5.1, 10.05, 31.21]], "relaxed_positions_A": [[6.71, 8.29, 7.22], [2.92, 2.08, 7.22], [3.89, 4.42, 9.22], [0.11, 5.94, 9.23], [5.7, 0.88, 8.79], [1.9, 9.48, 8.8], [1.43, 2.34, 9.01], [5.22, 8.02, 9.02], [2.67, 1.67, 10.94], [6.48, 8.69, 10.94], [6.47, 3.44, 10.97], [2.68, 6.92, 10.98], [3.81, 9.5, 12.85], [0.02, 0.86, 12.85], [5.47, 6.21, 12.85], [1.68, 4.15, 12.85], [1.25, 7.36, 12.85], [5.04, 3.0, 12.85], [2.66, 6.83, 14.72], [6.44, 3.53, 14.72], [6.44, 8.71, 14.8], [2.66, 1.65, 14.8], [3.81, 4.32, 16.67], [0.02, 6.04, 16.67], [5.47, 1.03, 16.67], [1.68, 9.33, 16.67], [1.25, 2.18, 16.67], [5.04, 8.18, 16.67], [2.66, 1.65, 18.53], [6.44, 8.71, 18.53], [6.44, 3.53, 18.61], [2.66, 6.83, 18.61], [3.81, 9.5, 20.48], [0.02, 0.86, 20.48], [5.47, 6.21, 20.48], [1.68, 4.15, 20.48], [1.25, 7.36, 20.48], [5.04, 3.0, 20.48], [2.66, 6.83, 22.35], [6.44, 3.53, 22.35], [6.44, 8.71, 22.43], [2.66, 1.65, 22.43], [3.81, 4.32, 24.29], [0.02, 6.04, 24.29], [5.47, 1.03, 24.29], [1.68, 9.33, 24.29], [1.25, 2.18, 24.29], [5.04, 8.18, 24.29], [2.67, 1.68, 26.16], [6.49, 8.65, 26.16], [6.5, 3.51, 26.16], [2.7, 6.83, 26.17], [3.97, 9.73, 28.06], [0.11, 0.67, 28.14], [5.77, 6.1, 28.33], [1.87, 4.24, 28.19], [1.46, 7.46, 28.1], [5.1, 2.87, 27.97], [3.1, 7.27, 29.8], [6.65, 3.22, 29.75], [4.62, 2.02, 52.52], [2.37, 3.02, 53.26], [1.24, 2.26, 51.03], [1.24, 9.98, 50.85], [4.99, 2.25, 48.69], [2.48, 3.07, 48.78], [1.25, 2.27, 46.58], [1.26, 9.99, 46.58], [5.04, 2.27, 44.41], [2.52, 3.09, 44.41], [1.25, 2.27, 42.24], [1.26, 9.99, 42.24], [5.04, 2.27, 40.08], [2.52, 3.09, 40.08], [1.25, 2.27, 37.91], [1.26, 9.99, 37.91], [4.99, 2.19, 35.82], [2.5, 3.08, 35.72], [1.31, 2.33, 33.46], [1.35, 10.04, 33.64], [4.98, 2.31, 31.66], [2.47, 3.0, 31.2], [2.09, 5.47, 52.52], [7.42, 6.47, 53.26], [6.29, 5.71, 51.03], [6.3, 3.08, 50.85], [2.47, 5.71, 48.69], [7.53, 6.52, 48.78], [6.3, 5.72, 46.58], [6.31, 3.09, 46.58], [2.51, 5.72, 44.41], [7.57, 6.54, 44.41], [6.3, 5.72, 42.24], [6.31, 3.09, 42.24], [2.51, 5.72, 40.08], [7.57, 6.54, 40.08], [6.3, 5.72, 37.91], [6.31, 3.09, 37.91], [2.44, 5.72, 35.8], [7.52, 6.56, 35.72], [6.17, 5.68, 33.6], [6.35, 3.07, 33.74], [2.14, 5.58, 31.67], [7.24, 6.46, 31.33], [7.15, 8.93, 52.52], [4.89, 9.92, 53.26], [3.76, 9.16, 51.03], [3.77, 6.53, 50.85], [7.52, 9.16, 48.69], [5.0, 9.98, 48.78], [3.77, 9.18, 46.58], [3.78, 6.54, 46.58], [7.56, 9.18, 44.41], [5.05, 9.99, 44.41], [3.77, 9.18, 42.24], [3.78, 6.54, 42.24], [7.56, 9.18, 40.08], [5.05, 9.99, 40.08], [3.77, 9.18, 37.91], [3.78, 6.54, 37.91], [7.55, 9.2, 35.77], [5.01, 9.93, 35.66], [3.84, 9.15, 33.35], [3.67, 6.53, 33.61], [7.28, 8.92, 32.04], [5.1, 10.06, 31.21]], "largest_force_eV_per_A": 0.024}, "notes_on_the_results": {"warnings": ["K₂Se₃'s bare levels, and so the dipole, are those of its partly filled plane, and may be far from a real surface's. So may the line-up, where the crystals hardly bond."]}, "run_times": ["structure search with the learned potential PET-MAD and D3 (126 atoms): 232 s on 16 vCPUs (AMD EPYC).", "r²SCAN+rVV10 potentials and edges of a bulk crystal in our DFT code, 2 runs (2 to 10 atoms): 6 to 14 s each on 16 vCPUs (AMD EPYC, Intel Xeon).", "HSE06 band edges of a bulk crystal in our DFT code, 2 runs (2 to 10 atoms): 11 to 18 s each on 16 vCPUs (AMD EPYC, Intel Xeon).", "r²SCAN+rVV10 relaxation of a slab in our DFT code, 3 runs (60 to 126 atoms): 55 to 180 s each on 16 vCPUs (AMD EPYC, Intel Xeon).", "r²SCAN+rVV10 single point of a slab in our DFT code, 3 runs (60 to 126 atoms): 44 to 204 s each on 16 vCPUs (AMD EPYC)."]}